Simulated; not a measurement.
{"reaction": "GaF3 + Si(CH3)3(N(CH3)2) → Ga(N(CH3)2)F2 + SiF(CH3)3", "what": "Exchange of ligands in the gas: F on Ga changes places with N(CH3)2 on the Si of Si(CH3)3(N(CH3)2).", "about": "One reaction of two uncharged molecules in the gas. The first is a precursor for atomic layer or chemical vapour deposition, a fragment of one or the product of its earlier exchanges, and the other a co-reactant, etchant, by-product or radical that it may meet. Such reactions run where doses overlap, and are only analogues of those on a surface. The reaction was listed by rule, so the same pair may react faster in another way, and its molecules may never have been made. Each is taken as a monomer, though some, such as BH3 and many of Al's, dimerise. Formulas show which atoms are joined, and no multiple bonds.", "method": {"program": "PySCF 2.15.1, in Gaussian basis sets with density fitting. Elements beyond Kr have scalar-relativistic core potentials, and lighter ones no relativity.", "search": "The learned potential OrbMol-v2 searched each molecule's shapes, conformers and spins. It sought the path from random guesses with the bonds half made, and by drawing the free molecules together, and followed each saddle down on both sides. Isomers of one complex are taken to interconvert freely.", "structures": "The lowest few forms of each molecule and the lowest path's saddles were relaxed in ωB97X-D3(BJ), in def2-TZVP with def2-SVP on C and H. So were that path's intermediates, and the reactants' complex and the deepest one where the potential binds them by over 34 kJ/mol, in one whole spin. That functional also gave the harmonic vibrations (by finite differences), the dipoles, the Mayer bond orders and the Hirshfeld charges, whose free atoms are spherical, spin-restricted Hartree–Fock ones.", "energies": "Single points on those structures in def2-TZVPD, with no counterpoise correction. ωB97M-V is the main method, and each molecule has the spin that is lowest in it. Open shells are unrestricted, and so is a singlet saddle, pair's complex or molecule with a partly filled d shell, where ωB97X-D3(BJ) finds that lower. Those states were tested for stability only in that functional, from which the others start. The d⁰ molecules of Cr, Ru and Os were tested too, unless a doubt says otherwise, but are taken as open shells only where all four functionals prefer that by 8 kJ/mol or more, since exact exchange favours it. Other singlet molecules are restricted and untested. r²SCAN has no exact exchange, and usually puts barriers too low. Spin–orbit coupling is left out, but for the levels of free O, OH and halogen atoms, which are from separate first-order PBE0 runs in our DFT code.", "CCSD(T)": "On restricted Hartree–Fock orbitals with a frozen core, in def2-TZVPP, plus MP2's change on going to def2-QZVPP. It isn't extrapolated to a complete basis. Transition metals' outer s and p shells, and the d shells of Ga to Br and In to I, are correlated in these valence bases with no counterpoise correction, which overbinds their saddles and complexes (by up to 26 kJ/mol, or 39%, in a few tests in MP2).", "thermal_terms": "Ideal gases at 1 bar, of rigid rotors with unscaled harmonic vibrations, each in one conformer. The entropy of modes under about 100 cm⁻¹ is damped by Grimme's formula. All the methods share these terms.", "rates": "Transition-state theory from the free reactants over each saddle, with Eckart's tunnelling. That is in series with their meeting, as hard spheres 5 Å across, and with the products' parting, by detailed balance with such a meeting (or for a single product, with its falling apart at kT/h). They're forward rates, in the limit of high pressure, with any complex in a steady state. An error of 10 kJ/mol changes one eightfold at 300 °C. The shared entropies' error can be tenfold too, and isn't in the spread."}, "known_errors": ["Against measurements on small molecules, ωB97M-V missed three of our five marks. Its reaction enthalpies are off by 7 kJ/mol on average (8%) in 27 cases with no transition metal, which passed, and by 20 (24%) in 14 with one, which missed. Its 16 rates of abstraction are off threefold on average, which passed. Its 12 other rates are off twentyfold, and their changes between like cases by 106%, which missed. The worst are its only two of transition metals: Ti(NMe2)4 with NH3 is ten million times too slow, for no known reason, and Fe(CO)4 with H2, which changes spin, 20,000 times too fast. Its 20 activation energies are off by 7 kJ/mol (42%), which missed. In that order CCSD(T), which lacks that Ti case, is off by 6%, 16%, elevenfold, eightfold and 21%. Four more cases have no calculated rate. Nearly all the rates are of silanes and germanes, and none is of Mo, W, Ru, Rh or Ir, nor of an exchange between centres, a silylation, an addition to an oxo or a transfer of O.", "In 47 random cases with a rate, most of them small, a separate search from other random starts gave one over ten times higher in 1 (2%), by 300,000 times, and over ten times lower in 2.", "DFT refines only the potential's lowest saddle for a stage, unless that fails. "], "molecules": {"GaF3": {"spin": "singlet", "reacting_bonds": ["Ga–F 1.73 Å, order 1.06"], "charges_e": ["Ga +0.83"], "dipole_D": 0.02, "symmetry_number": 6}, "Si(CH3)3(N(CH3)2)": {"spin": "singlet", "reacting_bonds": ["Si–N 1.74 Å, order 1.07"], "charges_e": ["Si +0.41"], "dipole_D": 0.31, "symmetry_number": 1}, "Ga(N(CH3)2)F2": {"spin": "singlet", "reacting_bonds": ["Ga–N 1.79 Å, order 1.23"], "charges_e": ["Ga +0.70"], "dipole_D": 3.3, "symmetry_number": 2}, "SiF(CH3)3": {"spin": "singlet", "reacting_bonds": ["Si–F 1.62 Å, order 1.07"], "charges_e": ["Si +0.45"], "dipole_D": 1.9, "symmetry_number": 3}}, "reaction_enthalpy_at_298_K_kJ_mol": {"ωB97M-V": -75.1, "PW6B95-D3(BJ)": -77.7, "PBE0-D3(BJ)": -74.1, "r²SCAN-D4": -78.5, "CCSD(T)": -80.2, "range": "6.1 kJ/mol, 8% of their mean size", "signs": "agree"}, "of_which_zero_point_kJ_mol": 0.6, "reaction_entropy_at_298_K_J_mol_K": 2.7, "ωB97M-V_reaction_free_energy_at_1_bar_kJ_mol": {"100 °C": -76.2, "200 °C": -76.5, "300 °C": -76.8, "400 °C": -77.1}, "paths": [{"whole_spin": "singlet", "tries": 64, "path": "The lowest found. A lower one may exist.", "stages": [{"saddle_between": "the reactants' complex and the products' complex, by descents on the potential, whose saddle is like this one", "imaginary_mode_cm-1": "118i", "enthalpy_over_the_free_reactants_at_298_K_kJ_mol": {"ωB97M-V": -76.4, "PW6B95-D3(BJ)": -74.1, "PBE0-D3(BJ)": -68.4, "r²SCAN-D4": -79.5, "range": "11.1 kJ/mol, 15% of their mean size", "signs": "agree"}, "of_which_zero_point_kJ_mol": 10.0, "entropy_at_298_K_J_mol_K": -205.2, "parting": ["Ga–F 1.93 Å, order 0.48", "Si–N 2.22 Å, order 0.47"], "forming": ["Ga–N 1.90 Å, order 0.80", "Si–F 1.84 Å, order 0.59"], "charge_on_the_first_reactants_atoms_e": -0.15, "structure_Å": "Ga 0.00 0.00 0.00; F 1.01 0.66 1.51; F -1.67 0.52 0.16; F 0.28 -1.73 -0.11; C 2.38 0.40 -1.33; H 2.82 -0.14 -0.48; H 3.14 1.07 -1.75; H 2.11 -0.34 -2.10; N 1.20 1.17 -0.88; C 0.66 1.96 -1.99; H 0.54 1.35 -2.90; H 1.34 2.80 -2.24; H -0.32 2.38 -1.72; Si 1.64 2.30 0.98; C 0.12 3.38 0.76; H -0.80 2.79 0.67; H 0.20 4.03 -0.12; H 0.02 4.03 1.65; C 2.19 2.51 2.78; H 2.52 3.54 2.95; H 1.37 2.29 3.49; H 3.03 1.84 3.02; C 3.20 2.93 0.13; H 4.04 2.23 0.27; H 3.48 3.86 0.65; H 3.09 3.15 -0.94"}], "lowest_complexes_found": [{"what": "the reactants' complex", "enthalpy_over_the_free_reactants_at_298_K_kJ_mol": {"ωB97M-V": -182.6, "PW6B95-D3(BJ)": -177.3, "PBE0-D3(BJ)": -176.0, "r²SCAN-D4": -185.3, "range": "9.3 kJ/mol, 5% of their mean size", "signs": "agree"}, "entropy_at_298_K_J_mol_K": -186.1, "parting": ["Ga–F 1.77 Å, order 0.91", "Si–N 1.83 Å, order 0.82"], "forming": ["Ga–N 2.01 Å, order 0.57", "Si–F 3.34 Å, order 0.03"], "charge_on_the_first_reactants_atoms_e": -0.38}]}], "rates": {"°C": [100, 200, 300, 400], "log10_rate_constant_cm3_per_molecule_and_s": {"ωB97M-V": [-9.5, -9.5, -9.9, -10.7], "PW6B95-D3(BJ)": [-9.5, -9.6, -10.1, -10.8], "PBE0-D3(BJ)": [-9.6, -9.7, -10.5, -11.3], "r²SCAN-D4": [-9.5, -9.5, -9.8, -10.5], "range": [0.1, 0.2, 0.7, 0.8]}, "ωB97M-V_log10_chance_per_collision": [0.0, 0.0, -0.5, -1.3], "ωB97M-V_limited_at_300_°C_by": "a saddle", "ωB97M-V_tunnelling_factor_at_the_highest_saddle": [1.0, 1.0, 1.0, 1.0]}, "doubts": ["Some of these results are doubtful; see the notes after them."], "notes_on_the_results": {"doubts": ["Its highest saddle lies below the free reactants in electronic energy, where transition-state theory overstates the rate. No barrier was sought on the way into the complex before it."]}, "run_times": ["search over shapes, conformers and spins, with the learned potential OrbMol-v2, 4 runs (4 to 22 atoms): 18 to 74 s each on 4 vCPUs (AMD EPYC, Intel Xeon).", "ωB97X-D3(BJ) relaxations and vibrations, and single points in four functionals, in PySCF (4 atoms): 86 s on 4 vCPUs (Intel Xeon).", "ωB97X-D3(BJ) relaxations and vibrations, and single points in four functionals, in PySCF, 3 runs (12 to 22 atoms): 220 to 660 s each on 8 vCPUs (AMD EPYC, Intel Xeon).", "search for a reaction's path, with the learned potential OrbMol-v2 (26 atoms): 1,289 s on 16 vCPUs (AMD EPYC).", "ωB97X-D3(BJ) saddle search and vibrations, and single points in four functionals, in PySCF (26 atoms): 2,043 s on 16 vCPUs (AMD EPYC).", "ωB97X-D3(BJ) relaxation of a complex, its vibrations, and single points in four functionals, in PySCF (26 atoms): 4,903 s on 16 vCPUs (AMD EPYC).", "CCSD(T) in a triple-zeta basis, and MP2 in that and a quadruple-zeta one, in PySCF (4 atoms): 91 s on 4 vCPUs (Intel Xeon).", "CCSD(T) in a triple-zeta basis, and MP2 in that and a quadruple-zeta one, in PySCF (22 atoms): 2,165 s on 32 vCPUs (AMD EPYC).", "CCSD(T) in a triple-zeta basis, and MP2 in that and a quadruple-zeta one, in PySCF (12 atoms): 639 s on 16 vCPUs (AMD EPYC).", "CCSD(T) in a triple-zeta basis, and MP2 in that and a quadruple-zeta one, in PySCF (14 atoms): 721 s on 8 vCPUs (AMD EPYC)."]}